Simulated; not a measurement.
{"property": "segregation of a dopant, solute or vacancy to a planar fault", "host": "Nb", "host_structure": "bcc", "fault": "top of the slip by 1/2[1 -1 1] on (1 1 0)", "guest": "Pd on a site of Nb", "series": ["Guests on sites of Nb at the top of the slip by 1/2[1 -1 1] on (1 1 0) in bcc Nb"], "definition": "A segregation energy is that of the cell with the guest at a site, less that with it at the reference, 10.6 Å from the fault's middle. A negative one means that the fault binds the guest. The crystal has slipped by 0.50 of the vector, where its energy is highest, so a negative one lowers the barrier to slip.", "method": "r²SCAN, with plane waves and PAW, in a fixed periodic cell of 108 sites, in which the faults lie 21 Å apart and the guest 9.3 Å from its images. The learned potential PET-MAD, which knows no charge, relaxed 15 starts, with the guest or its neighbours pushed off each site. r²SCAN relaxed every atom, from each ideal site, keeping each start's symmetry, with each atomic plane's centre held sideways. The plane waves faded out smoothly about a cutoff of 390 eV, with Gaussian smearing of 0.2 eV, and energies are taken to zero width. It was relaxed on 4×3×1 k-points, and its energy is on 7×6×2 (generalised). The DFT code's search for lower electronic states ran on each final structure, on the coarser mesh, and included magnetic ones. PBEsol and RPBE repeated the main sites as single points on r²SCAN's structures, at 360 and 360 eV. The structures were scaled by 0.991 for PBEsol and 1.008 for RPBE, which brings the pure host to that functional's own volume. There is no spin–orbit coupling, and no vibration or temperature. Neighbours are listed out to 3.49 Å, or to 1.22 times the nearest one's distance if that is more.", "known_errors": "These segregation energies haven't been checked against measurements. Wider or longer cells, or denser k-meshes, moved the energies of ten substitutional solutes in nonmagnetic elemental metals by 0.005 eV (5%) on average, and at most by 0.02. Larger cells weren't tried in compounds. A search with three times the starts and no symmetry changed one of 13 cases drawn at random, none of them an interstitial, by over 0.01 eV. That was Ni in TiN, by 0.06, which can leave its site in several directions. A metal's expansion is an estimate, corrected by the finer mesh's stress and a guessed stiffness, and can differ by 0.05 Å from its relaxed structure's.", "segregation_energy_on_the_site_nearest_the_fault's_middle_eV": {"r2SCAN": 0.187, "PBEsol": 0.202, "RPBE": 0.164}, "agreement": "The methods agree on the sign. They span 0.038, or 21% of their mean size.", "lowest_site_near_the_fault": {"height_ang": -5.91, "segregation_energy_eV": {"r2SCAN": 0.057, "PBEsol": 0.064, "RPBE": 0.056}}, "sites": [{"height_ang": -1.25, "segregation_energy_eV": {"r2SCAN": 0.187, "PBEsol": 0.202, "RPBE": 0.164}, "r2SCAN": {"without_the_guest": {"neighbours_ang": "4 Nb at 2.861, 2 Nb at 2.868, 2 Nb at 2.882, 2 Nb at 3.304, 2 Nb at 3.310", "bader_charge_e": -0.02}, "neighbours_ang": "2 Nb at 2.772, 1 Nb at 2.796, 1 Nb at 2.804, 2 Nb at 2.899, 2 Nb at 2.910, 2 Nb at 3.228, 2 Nb at 3.272", "move_off_the_site_ang": 0.15, "bader_charge_e": -1.36, "segregation_on_the_coarser_mesh_eV": 0.176}}, {"height_ang": -3.6, "segregation_energy_eV": {"r2SCAN": 0.198, "PBEsol": 0.199, "RPBE": 0.177}, "r2SCAN": {"without_the_guest": {"neighbours_ang": "2 Nb at 2.846, 4 Nb at 2.861, 2 Nb at 2.868, 2 Nb at 3.291, 2 Nb at 3.304, 2 Nb at 3.310", "bader_charge_e": 0.02}, "neighbours_ang": "2 Nb at 2.855, 2 Nb at 2.859, 1 Nb at 2.867, 1 Nb at 2.874, 1 Nb at 2.887, 1 Nb at 2.892, 1 Nb at 3.264, 1 Nb at 3.269, 1 Nb at 3.293, 3 Nb at 3.300", "move_off_the_site_ang": 0.02, "bader_charge_e": -1.34, "segregation_on_the_coarser_mesh_eV": 0.19}}, {"height_ang": -5.91, "segregation_energy_eV": {"r2SCAN": 0.057, "PBEsol": 0.064, "RPBE": 0.056}, "r2SCAN": {"without_the_guest": {"neighbours_ang": "2 Nb at 2.846, 6 Nb at 2.862, 2 Nb at 3.291, 4 Nb at 3.305", "bader_charge_e": 0.01}, "neighbours_ang": "4 Nb at 2.862, 2 Nb at 2.868, 2 Nb at 2.874, 1 Nb at 3.281, 3 Nb at 3.287, 2 Nb at 3.300", "move_off_the_site_ang": 0.01, "bader_charge_e": -1.38, "segregation_on_the_coarser_mesh_eV": 0.05}}, {"height_ang": -8.25, "segregation_energy_eV": {"r2SCAN": 0.007}, "r2SCAN": {"without_the_guest": {"neighbours_ang": "8 Nb at 2.862, 6 Nb at 3.305", "bader_charge_e": 0.0}, "neighbours_ang": "5 Nb at 2.869, 3 Nb at 2.872, 5 Nb at 3.293, 1 Nb at 3.297", "move_off_the_site_ang": 0.0, "bader_charge_e": -1.38, "segregation_on_the_coarser_mesh_eV": 0.006}}, {"height_ang": -10.59, "role": "the reference", "stands_at_eV": 0.0, "r2SCAN": {"without_the_guest": {"neighbours_ang": "8 Nb at 2.861, 6 Nb at 3.304", "bader_charge_e": 0.0}, "neighbours_ang": "4 Nb at 2.867, 4 Nb at 2.872, 4 Nb at 3.292, 2 Nb at 3.296", "move_off_the_site_ang": 0.0, "bader_charge_e": -1.37}}], "change_in_the_fault's_energy_for_each_percent_of_those_sites_mJ_per_m2": {"about": "It's an estimate for dilute guests spread at random, with no segregation. One part sums the energies on the 6 atomic planes of Nb nearest the fault, and is uncertain by about 0.9, from the reference alone. The other is from the fault's own stress, as each per cent changes the lattice by −0.075%, taken as alike along all axes.", "r2SCAN": 16.9, "its_parts": {"from_the_sites": 18.3, "from_the_lattice": -1.4}}, "relaxation_volume_at_the_reference_from_the_cell's_pressure_r2SCAN_ang3": -4.1, "clean_fault_r2SCAN": {"energy_mJ_per_m2": 670, "expansion_along_the_normal_ang": 0.15, "volume_for_each_site_ang3": 18.16}, "perfect_crystal_r2SCAN": {"space_group": "Im-3m (229)", "unstrained_cell_to_which_the_indices_refer": {"a_ang": 3.304, "b_ang": 3.304, "c_ang": 3.304, "alpha": 90.0, "beta": 90.0, "gamma": 90.0}, "bulk_modulus_at_fixed_shape_and_sites_GPa": 174}, "structures_r2SCAN": {"about": "The atoms are those nearest the guest, in Å from it, with z along the fault's normal.", "cell_ang": [[7.629, -5.395, 0.0], [1.907, 10.79, 0.0], [-1.431, 0.0, 21.181]], "at_a_height_of_-1.25_ang": ["Pd 0.000 0.000 0.000", "Nb -0.987 -1.339 -2.216", "Nb 0.981 1.346 -2.217", "Nb 0.913 -2.638 0.167", "Nb -0.915 2.645 0.172", "Nb 2.897 -0.028 0.113", "Nb -2.898 0.023 0.118", "Nb 1.384 0.023 2.560", "Nb -1.384 -0.015 2.559", "Nb 1.925 -1.361 -2.206", "Nb -1.921 1.362 -2.207", "Nb -1.911 -2.649 0.161", "Nb 1.905 2.657 0.163", "Nb 0.469 2.748 2.683", "Nb -0.476 -2.751 2.680", "Nb 2.369 -2.700 2.622", "Nb -2.379 2.712 2.624", "Nb 0.000 0.001 -4.512", "Nb -0.013 -4.027 -2.161", "Nb 0.002 4.037 -2.164", "Nb 3.829 1.345 -2.179", "Nb -3.840 -1.338 -2.176", "Nb -3.813 2.697 0.145", "Nb -4.250 -0.009 2.643", "Nb -3.330 -2.707 2.660", "Nb 3.329 2.716 2.663", "Nb 0.475 -1.333 4.961", "Nb -0.488 1.341 4.962"], "at_the_reference": ["Pd 0.000 0.000 0.000", "Nb 0.958 1.352 -2.338", "Nb -0.958 -1.352 2.338", "Nb 0.961 1.351 2.341", "Nb -0.961 -1.351 -2.341", "Nb -0.955 2.707 0.000", "Nb 0.955 -2.707 0.000", "Nb 2.872 0.001 0.000", "Nb -2.872 -0.001 0.000", "Nb -1.902 1.347 2.324", "Nb 1.902 -1.347 -2.324", "Nb -1.903 1.346 -2.326", "Nb 1.903 -1.346 2.326", "Nb 1.903 2.690 0.000", "Nb -1.903 -2.690 0.000", "Nb -0.003 4.040 2.325", "Nb -0.002 4.039 -2.327", "Nb 0.002 -4.039 2.327", "Nb 0.003 -4.040 -2.325", "Nb 0.001 0.000 -4.662", "Nb -0.001 0.000 4.662", "Nb 3.810 1.344 2.326", "Nb -3.810 -1.344 -2.326", "Nb 3.812 1.344 -2.325", "Nb -3.812 -1.344 2.325", "Nb 3.815 -2.697 0.000"]}, "run_times": ["r²SCAN relaxation of the perfect crystal, in the DFT code (1 atoms): 10 s on 8 vCPUs (AMD EPYC).", "r²SCAN single points of the perfect crystal, in the DFT code (9 atoms): 92 s on 8 vCPUs (AMD EPYC).", "r²SCAN relaxations and single points along a slip, in the DFT code (9 atoms): 544 s on 16 vCPUs (AMD EPYC).", "a search of a guest's sites and forms on the learned potential PET-MAD (108 atoms): 28 s on 16 vCPUs (AMD EPYC).", "r²SCAN runs of the wide cell without a guest, in the DFT code, 2 runs (108 atoms): 260 to 439 s each on 16 vCPUs (AMD EPYC, Intel Xeon).", "r²SCAN relaxation and single point of a guest at one site, in the DFT code, 5 runs (108 atoms): 1,179 to 2,460 s each on 16 vCPUs (AMD EPYC, AMD EPYC 9755, Intel Xeon).", "PBEsol search for the perfect crystal's volume, in the DFT code (1 atoms): 4 s on 8 vCPUs (AMD EPYC).", "PBEsol single points on r²SCAN's structures, in the DFT code, 4 runs (108 atoms): 793 to 1,489 s each on 16 vCPUs (AMD EPYC 9755, Intel Xeon).", "RPBE search for the perfect crystal's volume, in the DFT code (1 atoms): 4 s on 8 vCPUs (AMD EPYC).", "RPBE single points on r²SCAN's structures, in the DFT code, 4 runs (108 atoms): 704 to 928 s each on 16 vCPUs (AMD EPYC 9755)."]}